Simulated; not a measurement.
{"formula": "Ag6GeO4(SeO4)", "space_group": "I4_1/amd", "property": "phonon spectrum", "method": {"name": "harmonic phonons by finite displacements in r²SCAN", "program": "The DFT code for the forces and phonopy 4.13 for the interpolation, with our own scripts for the force constants and sums", "known_error": "In our tests on crystals that r²SCAN makes metals without moments, the entropy at 298 K was typically 2% from the measured one and at worst 13% too low (13 crystals), the highest optical frequency at Γ, without any longitudinal shift, typically 4% and at worst 14% (14), and the zone's boundary wasn't tested."}, "notes": ["The force constants are from frozen waves at 4 distinct wavevectors, on a superlattice that is at least 14 Å across. The softest waves were calculated again with more k-points.", "The electrons are smeared by 0.15 eV, which weakens any anomaly that comes from the Fermi surface.", "The sums over the modes are given whether or not the crystal survives to each temperature, and leave out anharmonicity, thermal expansion and the electrons' part.", "The k-points can move a metal's low modes far: in our tests a denser mesh raised one by half in one metal, and made a large imaginary one real in another.", "An instability that the Fermi surface causes between the calculated wavevectors could be missed, as could a weak one to a uniform strain.", "The Debye temperature is that of a Debye spectrum with the same mean frequency, and can lie far from the usual one, which rests on the sound waves.", "The dispersion's lines are in the reciprocal axes of the conventional cell, and run from Γ up to the wave that doubles the primitive cell. A point with * is interpolated, which is least sure for the lowest branches, and can make a real mode imaginary. Only the lowest and the highest modes are listed, and … stands for the rest.", "Wavevectors q are in the reciprocal axes of the conventional cell.", "The remaining notes are on the crystal's structure and ground state.", "r²SCAN puts Cu's and Ag's filled d levels too high, so such a compound's gap is typically 0.8 to 1.5 eV too narrow, and can close."], "caution": "Some of these results are doubtful; see the notes after them.", "values": {"has_imaginary_modes": false, "highest_frequency_cm-1": 858, "optical_frequencies_at_gamma_cm-1": [38, 51, 51, 59, 59, 60, 60, 60, 60, 61, 61, 66, 67, 67, 73, 76, 76, 77, 80, 80, 84, 88, 92, 93, 93, 101, 107, 109, 109, 112, 112, 116, 123, 133, 133, 133, 136, 136, 146, 147, 147, 153, 153, 154, 166, 170, 170, 174, 174, 183, 246, 257, 271, 271, 307, 307, 322, 322, 326, 352, 358, 359, 363, 383, 384, 384, 389, 390, 390, 391, 391, 402, 419, 419, 445, 445, 451, 687, 687, 698, 698, 701, 701, 712, 718, 819, 825, 831, 834, 834, 852, 852, 855], "frequencies_at_zone_boundary_cm-1": {"q = (0, 0, 1)": [30, 30, 37, 37, 46, 46, 55, 55, 60, 60, 61, 61, 61, 61, 68, 68, 68, 68, 72, 72, 81, 81, 81, 81, 83, 83, 98, 98, 100, 100, 116, 116, 118, 118, 121, 121, 132, 132, 136, 136, 137, 137, 145, 145, 158, 158, 159, 159, 169, 169, 173, 173, 222, 222, 248, 248, 288, 288, 323, 323, 327, 327, 356, 356, 358, 358, 376, 376, 388, 388, 391, 391, 401, 401, 417, 417, 433, 433, 446, 446, 687, 687, 698, 698, 702, 702, 716, 716, 822, 822, 834, 834, 847, 847, 853, 853], "q = (1/2, 0, 1/2)": [37, 42, 46, 46, 47, 52, 52, 52, 56, 58, 58, 61, 66, 67, 68, 74, 75, 75, 77, 78, 82, 82, 84, 86, 88, 90, 91, 92, 102, 105, 108, 113, 113, 114, 118, 122, 127, 128, 131, 132, 132, 141, 143, 156, 158, 158, 158, 166, 167, 170, 177, 178, 205, 231, 259, 265, 268, 305, 316, 332, 332, 350, 355, 357, 358, 361, 365, 369, 381, 385, 388, 391, 395, 410, 410, 422, 439, 440, 442, 446, 690, 693, 693, 700, 700, 702, 714, 716, 820, 823, 832, 834, 842, 852, 856, 857], "q = (1/2, 1/2, 0)": [46, 46, 52, 52, 56, 56, 56, 56, 60, 60, 62, 62, 68, 68, 68, 68, 77, 77, 79, 79, 80, 80, 82, 82, 84, 84, 91, 91, 98, 98, 102, 102, 106, 106, 112, 112, 118, 118, 122, 122, 136, 136, 147, 147, 148, 148, 170, 170, 177, 177, 186, 186, 220, 220, 276, 276, 293, 293, 330, 330, 346, 346, 358, 358, 361, 361, 365, 365, 385, 385, 386, 386, 386, 386, 414, 414, 443, 443, 445, 445, 694, 694, 695, 695, 700, 700, 715, 715, 821, 821, 832, 832, 849, 849, 854, 854]}, "dispersion_cm-1": {"(ζ, 0, 0)": {"ζ = 0": [0, 0, 0, 38, 51, 51, 59, 59, 60, 60, 60, 60, 61, 61, 66, 67, 67, 73, 76, 76, 77, 81, 81, "…", 825, 831, 834, 834, 852, 852, 855], "ζ = 1/2*": [36, 42, 46, 46, 48, 48, 50, 55, 58, 58, 61, 61, 66, 67, 68, 71, 75, "…", 834, 843, 852, 854, 858], "ζ = 1": [30, 30, 37, 37, 46, 46, 55, 55, 60, 60, 61, 61, 61, 61, 68, 68, 68, 68, 72, 72, 81, 81, 81, 81, 83, 83, 98, 98, 100, 100, "…", 716, 716, 822, 822, 834, 834, 847, 847, 853, 853]}, "(ζ, ζ, 0)": {"ζ = 0": [0, 0, 0, 38, 51, 51, 59, 59, 60, 60, 60, 60, 61, 61, 66, 67, 67, 73, 76, 76, 77, 81, 81, "…", 825, 831, 834, 834, 852, 852, 855], "ζ = 1/4*": [25, 32, 48, 49, 52, 55, 56, 56, 58, 60, 61, 62, 62, 66, 66, 69, "…", 834, 842, 852, 854, 856], "ζ = 1/2": [46, 46, 52, 52, 56, 56, 56, 56, 60, 60, 62, 62, 68, 68, 68, 68, 77, 77, 79, 79, 80, 80, 82, 82, 84, 84, 91, 91, 98, 98, 102, 102, "…", 715, 715, 821, 821, 832, 832, 849, 849, 854, 854]}, "(0, 0, ζ)": {"ζ = 0": [0, 0, 0, 38, 51, 51, 59, 59, 60, 60, 60, 60, 61, 61, 66, 67, 67, 73, 76, 76, 77, 81, 81, "…", 825, 831, 834, 834, 852, 852, 855], "ζ = 1/2*": [18, 18, 34, 40, 47, 47, 55, 56, 56, 59, 59, 61, 61, 64, 68, 68, 69, 73, 74, 75, 76, "…", 824, 834, 834, 837, 853, 853, 853], "ζ = 1": [30, 30, 37, 37, 46, 46, 55, 55, 60, 60, 61, 61, 61, 61, 68, 68, 68, 68, 72, 72, 81, 81, 81, 81, 83, 83, 98, 98, 100, 100, "…", 716, 716, 822, 822, 834, 834, 847, 847, 853, 853]}}, "density_of_states": {"bin_width_cm-1": 50, "percent_of_modes": [5, 25, 16, 9, 2, 4, 4, 12, 7, 0, 0, 0, 0, 4, 4, 0, 5, 3]}, "mean_frequency_cm-1": 286, "mean_frequency_by_element_cm-1": {"Ag": 97, "Ge": 277, "Se": 324, "O": 424}, "debye_temperature_of_the_mean_frequency_K": 549, "widest_gap_cm-1": 236, "branch_groups": [{"branches": 80, "range_cm-1": [0, 451], "kinetic_energy_percent": {"Ag": 45, "O": 43}}, {"branches": 6, "range_cm-1": [687, 702], "kinetic_energy_percent": {"O": 82, "Ge": 18}}, {"branches": 2, "range_cm-1": [712, 718], "kinetic_energy_percent": {"O": 99}}, {"branches": 8, "range_cm-1": [819, 858], "kinetic_energy_percent": {"O": 84, "Se": 16}}], "zero_point_energy_meV_per_atom": 53.2, "vibrational_free_energy_meV_per_atom": {"50 K": 52, "100 K": 48, "200 K": 31, "298 K": 4, "600 K": -115, "1000 K": -329}, "vibrational_entropy_J_per_K_mol_atoms": {"50 K": 4.6, "100 K": 11.5, "200 K": 22.0, "298 K": 29.6, "600 K": 45.1, "1000 K": 57.3}, "isochoric_heat_capacity_J_per_K_mol_atoms": {"50 K": 7.5, "100 K": 12.6, "200 K": 17.7, "298 K": 20.4, "600 K": 23.4, "1000 K": 24.4}, "isochoric_specific_heat_at_298_K_J_per_g_K": 0.352, "mean_on_site_force_constant_N_per_m": {"Ag": 85, "Ge": 521, "Se": 878, "O": 226}, "rms_displacement_along_one_axis_at_298_K_Å": {"Ag": 0.119, "Ge": 0.089, "Se": 0.091, "O": 0.123}, "rms_displacement_along_one_axis_at_0_K_Å": {"Ag": 0.045, "Ge": 0.038, "Se": 0.038, "O": 0.064}, "rms_displacement_by_axis_at_298_K_Å": {"Ag": {"c": 0.119, "perpendicular to c": 0.119}, "Ge": {"c": 0.089, "perpendicular to c": 0.088}, "Se": {"c": 0.093, "perpendicular to c": 0.091}, "O": {"c": 0.127, "perpendicular to c": 0.12}}}, "structure": {"origin_choice": 2, "cell": {"a": 7.08, "c": 18.338}, "sites": [["Ag", "8e", 0, 0.25, 0.1104], ["Ag", "16f", 0.2047, 0, 0], ["Ge", "4a", 0, 0.75, 0.125], ["Se", "4b", 0, 0.25, 0.375], ["O", "16h", 0, 0.0455, 0.8201], ["O", "16h", 0, 0.0582, 0.4262]], "relaxed_in": "r²SCAN", "starting_structure": "a guess, made by putting other elements into another crystal's structure, and relaxing or resizing it with learned potentials"}, "ground_state": {"method": "r²SCAN", "program": "dft", "energy_above_hull_meV_per_atom": 0, "magnetic_order": "none"}, "notes_on_the_results": {"notes": ["The zone's boundary is listed only where a wave doubles the cell. The softest mode there has 69% of its kinetic energy on Ag and 16% on O, and moves the atoms mostly perpendicular to c.", "It's calculated as a metal, without LO–TO splitting, so if the real crystal has a gap, the top of each band of modes may be too low."]}, "run_times": {"this_property": ["r²SCAN single point, 77 runs: from 30 s (32 atoms, 256 k-points) to 19 min (64 atoms, 128 k-points) on 16 vCPUs, summing to 8.6 h.", "phonopy, phonon spectrum and thermal properties from given force constants (32 atoms): 3 s on 4 vCPUs (Intel Xeon).", "phonopy, phonon density of states from given force constants (32 atoms): 2 s on 4 vCPUs (Intel Xeon).", "phonopy, phonon dispersion from given force constants (32 atoms): 1 s on 4 vCPUs (Intel Xeon).", "Together these used 138 vCPU-hours."]}}